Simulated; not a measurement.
{"formula": "CmTiO3Cl", "space_group": "C2/m", "property": "altermagnetism and spin splitting", "method": {"name": "r²SCAN", "program": "dft", "known_error": "Its classing of a given order agreed with a second analysis for all 137 antiferromagnets in our tests, so it is as sure as the calculated order and structure."}, "notes": ["The values leave out spin–orbit coupling.", "The remaining notes are on the crystal's structure and ground state.", "Nearly all the compounds of Cm from which the hull is built are copies of like elements' compounds, so a missing competing phase is likelier than usual.", "The gap in r²SCAN is typically 20 to 30% too narrow, by our tests.", "With spin–orbit coupling a gap in r²SCAN is usually too narrow, so it needn't be nearer the real one than the gap without.", "r²SCAN can choose the wrong magnetic order, or give one to a crystal that really has none."], "structure": {"cell": {"a": 9.753, "b": 3.949, "c": 10.215, "beta": 106.91}, "sites": [["Cm", "4i", 0.2199, 0, 0.2047], ["Ti", "4i", 0.3789, 0, 0.5648], ["O", "4i", 0.1676, 0, 0.4399], ["O", "4i", 0.3509, 0, 0.7376], ["O", "4i", 0.4229, 0, 0.3802], ["Cl", "4i", 0.1116, 0, 0.9027]], "relaxed_in": "r²SCAN", "starting_structure": "a guess, made by putting other elements into another crystal's structure, with its cell estimated from like compounds, by learned potentials and a fit to DFT's volumes"}, "values": {"is_altermagnet": false, "largest_spin_moment_within_a_sphere_μB": 6.26}, "ground_state": {"method": "r²SCAN", "program": "dft", "energy_above_hull_meV_per_atom": 3, "magnetic_order": "antiferromagnetic"}, "notes_on_the_results": {"notes": ["In the calculated order, spins are opposed in all of the Cm–Cm pairs at 3.95 Å and in half at 4.81 Å. The real crystal's pattern can be another.", "It isn't an altermagnet, since a translation takes one spin's atoms to the other's, which makes the two spins' bands the same at every k-point. None of the orders that were searched is one."]}}